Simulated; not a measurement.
{"reaction": "SiCl3NH2 + NH3 → SiCl2(NH2)2 + HCl", "what": "Protolysis in the gas: the NH2 of NH3 takes the place of Cl on Si, and that leaves with its H.", "about": "One reaction of two uncharged molecules in the gas. The first is a precursor for atomic layer or chemical vapour deposition, a fragment of one or the product of its earlier exchanges, and the other a co-reactant, etchant, by-product or radical that it may meet. Such reactions run where doses overlap, and are only analogues of those on a surface. The reaction was listed by rule, so the same pair may react faster in another way, and its molecules may never have been made. Each is taken as a monomer, though some, such as BH3 and many of Al's, dimerise. Formulas show which atoms are joined, and no multiple bonds.", "method": {"program": "PySCF 2.15.1, in Gaussian basis sets with density fitting. Elements beyond Kr have scalar-relativistic core potentials, and lighter ones no relativity.", "search": "The learned potential OrbMol-v2 searched each molecule's shapes, conformers and spins. It sought the path from random guesses with the bonds half made, and by drawing the free molecules together, and followed each saddle down on both sides. Isomers of one complex are taken to interconvert freely.", "structures": "The lowest few forms of each molecule and the lowest path's saddles were relaxed in ωB97X-D3(BJ), in def2-TZVP with def2-SVP on C and H. So were that path's intermediates, and the reactants' complex and the deepest one where the potential binds them by over 34 kJ/mol, in one whole spin. That functional also gave the harmonic vibrations (by finite differences), the dipoles, the Mayer bond orders and the Hirshfeld charges, whose free atoms are spherical, spin-restricted Hartree–Fock ones.", "energies": "Single points on those structures in def2-TZVPD, with no counterpoise correction. ωB97M-V is the main method, and each molecule has the spin that is lowest in it. Open shells are unrestricted, and so is a singlet saddle, pair's complex or molecule with a partly filled d shell, where ωB97X-D3(BJ) finds that lower. Those states were tested for stability only in that functional, from which the others start. The d⁰ molecules of Cr, Ru and Os were tested too, unless a doubt says otherwise, but are taken as open shells only where all four functionals prefer that by 8 kJ/mol or more, since exact exchange favours it. Other singlet molecules are restricted and untested. r²SCAN has no exact exchange, and usually puts barriers too low. Spin–orbit coupling is left out, but for the levels of free O, OH and halogen atoms, which are from separate first-order PBE0 runs in our DFT code.", "CCSD(T)": "On restricted Hartree–Fock orbitals with a frozen core, in def2-TZVPP, plus MP2's change on going to def2-QZVPP. It isn't extrapolated to a complete basis. Transition metals' outer s and p shells, and the d shells of Ga to Br and In to I, are correlated in these valence bases with no counterpoise correction, which overbinds their saddles and complexes (by up to 26 kJ/mol, or 39%, in a few tests in MP2).", "thermal_terms": "Ideal gases at 1 bar, of rigid rotors with unscaled harmonic vibrations, each in one conformer. The entropy of modes under about 100 cm⁻¹ is damped by Grimme's formula. All the methods share these terms.", "rates": "Transition-state theory from the free reactants over each saddle, with Eckart's tunnelling. That is in series with their meeting, as hard spheres 5 Å across, and with the products' parting, by detailed balance with such a meeting (or for a single product, with its falling apart at kT/h). They're forward rates, in the limit of high pressure, with any complex in a steady state. An error of 10 kJ/mol changes one eightfold at 300 °C. The shared entropies' error can be tenfold too, and isn't in the spread."}, "known_errors": ["Against measurements on small molecules, ωB97M-V missed three of our five marks. Its reaction enthalpies are off by 7 kJ/mol on average (8%) in 27 cases with no transition metal, which passed, and by 20 (24%) in 14 with one, which missed. Its 16 rates of abstraction are off threefold on average, which passed. Its 12 other rates are off twentyfold, and their changes between like cases by 106%, which missed. The worst are its only two of transition metals: Ti(NMe2)4 with NH3 is ten million times too slow, for no known reason, and Fe(CO)4 with H2, which changes spin, 20,000 times too fast. Its 20 activation energies are off by 7 kJ/mol (42%), which missed. In that order CCSD(T), which lacks that Ti case, is off by 6%, 16%, elevenfold, eightfold and 21%. Four more cases have no calculated rate. Nearly all the rates are of silanes and germanes, and none is of Mo, W, Ru, Rh or Ir, nor of an exchange between centres, a silylation, an addition to an oxo or a transfer of O.", "In 47 random cases with a rate, most of them small, a separate search from other random starts gave one over ten times higher in 1 (2%), by 300,000 times, and over ten times lower in 2.", "DFT refines only the potential's lowest saddle for a stage, unless that fails. "], "molecules": {"SiCl3NH2": {"spin": "singlet", "reacting_bonds": ["Si–Cl 2.04 Å, order 1.20"], "charges_e": ["Si +0.38"], "dipole_D": 2.45, "symmetry_number": 1}, "NH3": {"spin": "singlet", "reacting_bonds": ["H–N 1.01 Å, order 1.00"], "dipole_D": 1.7, "symmetry_number": 3}, "SiCl2(NH2)2": {"spin": "singlet", "reacting_bonds": ["Si–N 1.69 Å, order 1.29"], "charges_e": ["Si +0.42"], "dipole_D": 2.42, "symmetry_number": 2}, "HCl": {"spin": "singlet", "reacting_bonds": ["H–Cl 1.28 Å, order 0.99"], "dipole_D": 1.26, "symmetry_number": 1}}, "reaction_enthalpy_at_298_K_kJ_mol": {"ωB97M-V": 13.7, "PW6B95-D3(BJ)": 16.4, "PBE0-D3(BJ)": 16.7, "r²SCAN-D4": 15.9, "CCSD(T)": 12.4, "range": "4.3 kJ/mol, 29% of their mean size", "signs": "agree"}, "of_which_zero_point_kJ_mol": -5.8, "reaction_entropy_at_298_K_J_mol_K": -10.8, "ωB97M-V_reaction_free_energy_at_1_bar_kJ_mol": {"100 °C": 17.5, "200 °C": 18.1, "300 °C": 18.5, "400 °C": 18.7}, "paths": [{"whole_spin": "singlet", "tries": 240, "path": "The lowest found. A lower one may exist.", "stages": [{"saddle_between": "the reactants' complex and the products' complex, by descents in DFT", "imaginary_mode_cm-1": "146i", "enthalpy_over_the_free_reactants_at_298_K_kJ_mol": {"ωB97M-V": 31.0, "PW6B95-D3(BJ)": 33.1, "PBE0-D3(BJ)": 24.1, "r²SCAN-D4": 24.4, "CCSD(T)": 37.0, "range": "12.9 kJ/mol, 43% of their mean size", "signs": "agree"}, "of_which_zero_point_kJ_mol": 9.5, "entropy_at_298_K_J_mol_K": -163.9, "parting": ["Si–Cl 2.97 Å, order 0.26", "H–N 1.10 Å, order 0.73"], "forming": ["Si–N 1.83 Å, order 0.89", "H–Cl 1.83 Å, order 0.34"], "charge_on_the_first_reactants_atoms_e": -0.32, "structure_Å": "N 0.00 0.00 0.00; H 0.24 0.98 -0.04; H 0.62 -0.61 0.51; Si -1.52 -0.54 -0.43; Cl -0.13 -3.01 0.45; Cl -2.33 1.02 -1.51; Cl -2.95 -1.09 0.87; N -1.49 -1.85 -1.71; H -2.42 -2.17 -1.98; H -0.94 -2.61 -1.15; H -0.98 -1.57 -2.55"}]}], "rates": {"°C": [100, 200, 300, 400], "log10_rate_constant_cm3_per_molecule_and_s": {"ωB97M-V": [-19.3, -18.2, -17.5, -17.0], "PW6B95-D3(BJ)": [-19.6, -18.5, -17.7, -17.1], "PBE0-D3(BJ)": [-18.3, -17.5, -16.9, -16.4], "r²SCAN-D4": [-18.4, -17.5, -16.9, -16.4], "CCSD(T)": [-20.1, -18.9, -18.0, -17.4], "range": [1.8, 1.4, 1.1, 1.0]}, "ωB97M-V_log10_chance_per_collision": [-10.1, -9.0, -8.3, -7.8], "ωB97M-V_limited_at_300_°C_by": "a saddle", "ωB97M-V_tunnelling_factor_at_the_highest_saddle": [1.0, 1.0, 1.0, 1.0]}, "run_times": ["search over shapes, conformers and spins, with the learned potential OrbMol-v2, 4 runs (2 to 9 atoms): 10 to 34 s each on 4 vCPUs (AMD EPYC).", "ωB97X-D3(BJ) relaxations and vibrations, and single points in four functionals, in PySCF, 2 runs (7 to 9 atoms): 136 to 274 s each on 8 vCPUs (AMD EPYC, Intel Xeon).", "ωB97X-D3(BJ) relaxations and vibrations, and single points in four functionals, in PySCF, 2 runs (2 to 4 atoms): 8 to 16 s each on 4 vCPUs (AMD EPYC).", "search for a reaction's path, with the learned potential OrbMol-v2, 2 runs (11 atoms): 279 to 458 s each on 16 vCPUs (AMD EPYC).", "ωB97X-D3(BJ) saddle search and vibrations, and single points in four functionals, in PySCF (11 atoms): 1,095 s on 8 vCPUs (AMD EPYC).", "CCSD(T) in a triple-zeta basis, and MP2 in that and a quadruple-zeta one, in PySCF (11 atoms): 1,063 s on 16 vCPUs (AMD EPYC).", "CCSD(T) in a triple-zeta basis, and MP2 in that and a quadruple-zeta one, in PySCF, 2 runs (7 to 9 atoms): 239 to 412 s each on 8 vCPUs (AMD EPYC).", "CCSD(T) in a triple-zeta basis, and MP2 in that and a quadruple-zeta one, in PySCF, 2 runs (2 to 4 atoms): 4 to 8 s each on 4 vCPUs (AMD EPYC)."]}